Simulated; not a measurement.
{"reaction": "MoO2Br2 + SiCl(OSiH3)3 → MoO(OSi(OSiH3)3)Br2Cl", "site": "SiCl(OSiH3)3 stands for a chloride. The surface is silica.", "what": "Addition across Mo=O. It breaks Si–Cl, and makes Mo–Cl and Si–O.", "about": "In area-selective deposition, unwanted growth often starts at a few sites or flaws of the surface that should stay bare. This is one first reaction at such a site, of a precursor, a fragment of one, an inhibitor, a co-reactant or a by-product. The second reactant is a small molecule that stands for one site of a surface, and its other groups only cap the bonds that would go on into the solid. It's free in the gas, so it lacks the solid's stiffness, crowding and neighbouring sites, and a cap that bends round and binds can set a value or a trend. Each molecule is taken as a monomer, though some dimerise, as many of Al's do. The entropies and rates are those of two free molecules, so they don't give a chance of sticking to a surface. The reaction was listed by rule, so the same pair may react faster in another way, and its molecules may never have been made. A complex may be held by a cap, and needn't be the lowest. Formulas show which atoms were joined at the start, and no multiple bonds.", "method": {"program": "PySCF 2.15.1, in Gaussian basis sets with density fitting. Elements beyond Kr have scalar-relativistic core potentials, and lighter ones no relativity.", "search": "The learned potential OrbMol-v2 searched each molecule's shapes, conformers and spins. It sought the path from random guesses with the bonds half made, and by drawing the free molecules together, and followed each saddle down on both sides. Isomers of one complex are taken to interconvert freely.", "structures": "The lowest few forms of each molecule and the lowest path's saddles were relaxed in ωB97X-D3(BJ), in def2-TZVP with def2-SVP on C and H. So were that path's intermediates, and the reactants' complex and the deepest one where the potential binds them by over 34 kJ/mol, in one whole spin. That functional also gave the harmonic vibrations (by finite differences), the dipoles, the Mayer bond orders and the Hirshfeld charges, whose free atoms are spherical, spin-restricted Hartree–Fock ones.", "energies": "Single points on those structures in def2-TZVPD, with no counterpoise correction. ωB97M-V is the main method, and each molecule has the spin that is lowest in it. Open shells are unrestricted, and so is a singlet saddle, pair's complex or molecule with a partly filled d shell, where ωB97X-D3(BJ) finds that lower. Those states were tested for stability only in that functional, from which the others start. The d⁰ molecules of Cr, Ru and Os were tested too, unless a doubt says otherwise, but are taken as open shells only where all four functionals prefer that by 8 kJ/mol or more, since exact exchange favours it. Other singlet molecules are restricted and untested. r²SCAN has no exact exchange, and usually puts barriers too low. Spin–orbit coupling is left out, but for the levels of free O, OH and halogen atoms, which are from separate first-order PBE0 runs in our DFT code.", "thermal_terms": "Ideal gases at 1 bar, of rigid rotors with unscaled harmonic vibrations, each in one conformer. The entropy of modes under about 100 cm⁻¹ is damped by Grimme's formula. All the methods share these terms.", "rates": "Transition-state theory from the free reactants over each saddle, with Eckart's tunnelling. That is in series with their meeting, as hard spheres 5 Å across, and with the products' parting, by detailed balance with such a meeting (or for a single product, with its falling apart at kT/h). They're forward rates, in the limit of high pressure, with any complex in a steady state. An error of 10 kJ/mol changes one eightfold at 300 °C. The shared entropies' error can be tenfold too, and isn't in the spread."}, "known_errors": ["Against measurements on small molecules, ωB97M-V missed three of our five marks. Its reaction enthalpies are off by 7 kJ/mol on average (8%) in 27 cases with no transition metal, which passed, and by 20 (24%) in 14 with one, which missed. Its 16 rates of abstraction are off threefold on average, which passed. Its 12 other rates are off twentyfold, and their changes between like cases by 106%, which missed. The worst are its only two of transition metals: Ti(NMe2)4 with NH3 is ten million times too slow, for no known reason, and Fe(CO)4 with H2, which changes spin, 20,000 times too fast. Its 20 activation energies are off by 7 kJ/mol (42%), which missed. In that order CCSD(T), which lacks that Ti case, is off by 6%, 16%, elevenfold, eightfold and 21%. Four more cases have no calculated rate. Nearly all the rates are of silanes and germanes, and none is of Mo, W, Ru, Rh or Ir, nor of an exchange between centres, a silylation, an addition to an oxo or a transfer of O.", "In 47 random cases with a rate, most of them small, a separate search from other random starts gave one over ten times higher in 1 (2%), by 300,000 times, and over ten times lower in 2.", "DFT refines only the potential's lowest saddle for a stage, unless that fails. ", "No site's model was checked against a measurement on a surface. So a small difference between two sites may be chance."], "molecules": {"MoO2Br2": {"spin": "singlet", "charges_e": ["Mo +0.83"], "dipole_D": 1.25, "symmetry_number": 2}, "SiCl(OSiH3)3": {"spin": "singlet", "reacting_bonds": ["Si–Cl 2.06 Å, order 1.12"], "charges_e": ["Si +0.57"], "dipole_D": 0.12, "symmetry_number": 3}, "MoO(OSi(OSiH3)3)Br2Cl": {"spin": "singlet", "reacting_bonds": ["Mo–Cl 2.28 Å, order 1.10", "Si–O 1.67 Å, order 1.01"], "charges_e": ["Mo +0.84", "Si +0.59"], "dipole_D": 2.84, "symmetry_number": 1}}, "the_parted_bond_in_the_product": "Si–Cl 4.53 Å, order 0.00", "reaction_enthalpy_at_298_K_kJ_mol": {"ωB97M-V": -39.9, "PW6B95-D3(BJ)": -57.2, "PBE0-D3(BJ)": -44.7, "r²SCAN-D4": -42.8, "range": "17.3 kJ/mol, 37% of their mean size", "signs": "agree"}, "of_which_zero_point_kJ_mol": 7.0, "reaction_entropy_at_298_K_J_mol_K": -215.4, "ωB97M-V_reaction_free_energy_at_1_bar_kJ_mol": {"100 °C": 40.4, "200 °C": 61.6, "300 °C": 82.5, "400 °C": 103.2}, "paths": [{"whole_spin": "singlet", "tries": 224, "path": "The lowest found. A lower one may exist.", "stages": [{"saddle_between": "the reactants' complex and the product, by descents in DFT", "imaginary_mode_cm-1": "87i", "enthalpy_over_the_free_reactants_at_298_K_kJ_mol": {"ωB97M-V": 74.3, "PW6B95-D3(BJ)": 53.8, "PBE0-D3(BJ)": 63.7, "r²SCAN-D4": 66.0, "range": "20.5 kJ/mol, 32% of their mean size", "signs": "agree"}, "of_which_zero_point_kJ_mol": 6.4, "entropy_at_298_K_J_mol_K": -238.2, "parting": ["Si–Cl 2.30 Å, order 0.62"], "forming": ["Mo–Cl 2.49 Å, order 0.67", "Si–O 1.91 Å, order 0.56"], "other_bonds_between_the_two": ["Mo–H 2.53 Å, order 0.13"], "charge_on_the_first_reactants_atoms_e": 0.03, "structure_Å": "Mo 0.00 0.00 0.00; Br -1.56 1.79 0.24; Br -1.56 -1.47 -1.15; O 1.51 0.89 -0.19; O 0.07 -0.65 1.50; Si 5.71 -0.79 -1.72; H 6.44 0.49 -1.90; H 6.20 -1.78 -2.70; H 5.95 -1.31 -0.34; O 4.10 -0.60 -1.99; Si 3.00 0.38 -1.27; Cl 1.62 -1.46 -1.21; O 2.45 1.30 -2.50; Si 0.96 1.91 -2.79; H 0.80 2.12 -4.24; H 0.72 3.16 -2.04; H -0.06 0.90 -2.36; O 3.96 1.05 -0.15; Si 3.73 1.99 1.19; H 3.06 1.22 2.26; H 2.92 3.19 0.85; H 5.08 2.42 1.65"}]}], "rates": {"°C": [100, 200, 300, 400], "log10_rate_constant_cm3_per_molecule_and_s": {"ωB97M-V": [-29.2, -26.7, -25.1, -23.8], "PW6B95-D3(BJ)": [-26.3, -24.5, -23.2, -22.3], "PBE0-D3(BJ)": [-27.7, -25.5, -24.1, -23.0], "r²SCAN-D4": [-28.0, -25.8, -24.3, -23.2], "range": [2.9, 2.2, 1.9, 1.5]}, "ωB97M-V_log10_chance_per_collision": [-19.5, -17.1, -15.4, -14.3], "ωB97M-V_limited_at_300_°C_by": "a saddle", "ωB97M-V_tunnelling_factor_at_the_highest_saddle": [1.0, 1.0, 1.0, 1.0]}, "doubts": ["Some of these results are doubtful; see the notes after them."], "notes_on_the_results": {"doubts": ["In the product the new group has bent back and binds the metal again (Mo–O 2.69 Å, order 0.14), which lowers its enthalpy and entropy. A surface may not allow that, unless it's by a neighbouring group of the site itself.", "The highest saddle is also held by another of the model's groups (Mo–H 2.53 Å, order 0.13). Unless that is a neighbouring group of the site itself, a surface may not offer it, so the saddle may lie too low."]}, "run_times": ["search over shapes, conformers and spins, with the learned potential OrbMol-v2, 3 runs (5 to 22 atoms): 17 to 180 s each on 4 vCPUs (AMD EPYC, Intel Xeon).", "ωB97X-D3(BJ) relaxations and vibrations, and single points in four functionals, in PySCF (5 atoms): 280 s on 8 vCPUs (AMD EPYC).", "ωB97X-D3(BJ) relaxations and vibrations, and single points in four functionals, in PySCF (17 atoms): 846 s on 16 vCPUs (AMD EPYC).", "ωB97X-D3(BJ) relaxations and vibrations, and single points in four functionals, in PySCF (22 atoms): 6,799 s on 32 vCPUs (AMD EPYC).", "search for a reaction's path, with the learned potential OrbMol-v2, 2 runs (22 atoms): 804 to 966 s each on 16 vCPUs (AMD EPYC).", "ωB97X-D3(BJ) saddle search and vibrations, and single points in four functionals, in PySCF (22 atoms): 11,971 s on 32 vCPUs (AMD EPYC)."]}